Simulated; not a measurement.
{"title": "Ordered monolayers of R–COOH (R = phenyl) on bare wurtzite ZnO(10-10)", "method": "Plane-wave PAW DFT in VASP 6.6.1, at 0 K with no vibrations. rev-vdW-DF2 relaxed the structures, and r²SCAN+rVV10, optB88-vdW and BEEF-vdW are single points on those. The three vdW-DFs use VASP's recommended PAW datasets at 500 eV, and r²SCAN+rVV10 harder ones at 600 eV. The single points have real-space projectors, a dipole correction and on a metal a finer mesh of k-points than the relaxations. Smearing is Gaussian, of 0.15 eV on a metal and otherwise 0.03, and energies are extrapolated to none. At each density, rigid molecules with extended chains were packed from random starts, the learned potential PET-MAD-S with D3 relaxed and varied the best of those, and DFT relaxed the lowest few. The free molecule is the lowest of up to four conformers, with its chain extended. A second search on the potential began from the lowest arrangements of the heads and their protons that it had found with ethyl tails.", "known_errors": "This kind of calculation missed our marks against measured monolayers, each of which was compared at its measured density, or else at the one with the lowest energy per molecule. For 33 layers the change of work function was off by 0.5 to 0.6 eV (69 to 87%, by the functional), mostly too negative, which is about as poor as guessing one value. Only 8 of those were measured from a clean face, and there rev-vdW-DF2 was off by 0.4 eV (56%). The tilts of 22 were off by 23° (109%), mostly too large. The thicknesses of 13 were off by 18%, and the densities of 18 by 19%, both mostly too small. The energies are unchecked. A second, harder search of 55 random layers found a packing over 0.1 eV lower for 3 of them, by up to 0.3 eV (16%). It moved their changes of work function, which depend strongly on the packing, by about 0.14 eV (12%) on average, and by up to 1.6 eV. Finer k-points moved 16 layers' energies by at most 0.02 eV (0.3% on average). The layer is a perfect crystal with at most three molecules in its cell, on a flat face. So small a cell can space the heads unevenly, which overstates a layer's crowding. A real layer has disordered chains, domains and pinholes, and may rebuild the face, as thiolates do on Cu, Ag and Au by binding adatoms. The search started from the stated form of the head, with acidic protons free to move, so another form may be lower. No barrier to forming the layer, or to its falling apart, was calculated. The energies leave out the entropy that a gas loses on binding, and any solvent, so they don't by themselves say which density forms. ", "face": {"name": "bare wurtzite ZnO(10-10)", "made": "The slab was cut from the bulk crystal, with 4 bilayers, of which the lowest 2 are held. Its back is bare and relaxed. It keeps the lattice constants of r²SCAN+rVV10, and was relaxed again in each layer's own cell."}, "molecule": {"formula": "C₇H₆O₂", "smiles": "OC(=O)c1ccccc1", "R": "phenyl"}, "equation": "R–COOH → RCOO* + H*", "notation": "* marks what is on the face, and a negative energy is downhill from the clean face and the gas. The H* is on one of the face's anions. A tilt is from the face's normal, and the thickness runs from the clean face's highest atom to each molecule's highest, both other than H, and is averaged over the cell's molecules. The change of work function is that of the vacuum level over the face, against that under the slab. It leaves out band bending.", "layers": [{"molecules_per_nm²": 3.98, "area_per_molecule_Å²": 25.1, "molecules_in_the_cell": 2, "k_points": "2×3", "energy_of_the_equation_per_molecule_eV": {"rev-vdW-DF2": -2.37, "r²SCAN+rVV10": -2.59, "optB88-vdW": -2.63, "BEEF-vdW": -2.15}, "energy_per_area_in_rev-vdW-DF2_eV_per_nm²": -9.4, "change_of_work_function_eV": {"rev-vdW-DF2": -0.78, "r²SCAN+rVV10": -0.71, "optB88-vdW": -0.78, "BEEF-vdW": -0.66}, "tilt_of_each_tail_degrees": [43, 23], "thickness_Å": 6.0, "each_molecule's_bonds_to_the_face_Å": ["O–Zn 1.97, O–Zn 2.01", "O–Zn 1.94"], "packings_relaxed_with_the_potential": 427, "DFT's_other_packings_above_it_eV_per_molecule": [0.02, 0.07]}, {"molecules_per_nm²": 2.98, "area_per_molecule_Å²": 33.5, "molecules_in_the_cell": 1, "k_points": "3×3", "energy_of_the_equation_per_molecule_eV": {"rev-vdW-DF2": -2.62, "r²SCAN+rVV10": -2.91, "optB88-vdW": -2.9, "BEEF-vdW": -2.39}, "energy_per_area_in_rev-vdW-DF2_eV_per_nm²": -7.8, "change_of_work_function_eV": {"rev-vdW-DF2": -0.89, "r²SCAN+rVV10": -0.84, "optB88-vdW": -0.9, "BEEF-vdW": -0.82}, "tilt_of_each_tail_degrees": [55], "thickness_Å": 4.6, "each_molecule's_bonds_to_the_face_Å": ["O–Zn 1.99, O–Zn 2.05"], "packings_relaxed_with_the_potential": 196, "DFT's_other_packings_above_it_eV_per_molecule": [0.08, 0.22]}, {"molecules_per_nm²": 2.39, "area_per_molecule_Å²": 41.9, "molecules_in_the_cell": 2, "k_points": "1×3", "energy_of_the_equation_per_molecule_eV": {"rev-vdW-DF2": -2.58, "r²SCAN+rVV10": -2.86, "optB88-vdW": -2.83, "BEEF-vdW": -2.35}, "energy_per_area_in_rev-vdW-DF2_eV_per_nm²": -6.1, "change_of_work_function_eV": {"rev-vdW-DF2": -0.81, "r²SCAN+rVV10": -0.77, "optB88-vdW": -0.81, "BEEF-vdW": -0.74}, "tilt_of_each_tail_degrees": [55, 57], "thickness_Å": 4.6, "each_molecule's_bonds_to_the_face_Å": ["O–Zn 1.98, O–Zn 2.04", "O–Zn 1.98, O–Zn 2.05"], "packings_relaxed_with_the_potential": 432, "DFT's_other_packings_above_it_eV_per_molecule": [0.05, 0.1]}], "between_the_densities": {"molecules_per_nm²_with_the_lowest_energy_per_molecule": {"rev-vdW-DF2": 2.98, "r²SCAN+rVV10": 2.98, "optB88-vdW": 2.98, "BEEF-vdW": 2.98}, "one_density_is_within_0.05_eV_of_the_lowest_in_every_method": true, "energy_of_each_added_molecule_eV": {"from 2.39 to 2.98 per nm²": {"rev-vdW-DF2": -2.8, "r²SCAN+rVV10": -3.1, "optB88-vdW": -3.2, "BEEF-vdW": -2.6}, "from 2.98 to 3.98 per nm²": {"rev-vdW-DF2": -1.6, "r²SCAN+rVV10": -1.6, "optB88-vdW": -1.8, "BEEF-vdW": -1.4}}, "note": "An added molecule's energy is a small difference between two layers, which magnifies their errors several times."}, "structure_of_one_layer": {"molecules_per_nm²": 3.98, "cell_Å": [[-6.451, 5.196, 0.0], [-3.226, -5.196, 0.0], [0.0, 0.0, 36.0]], "atoms_Å": ["Zn -8.07 0.16 1.34 held", "O -4.84 1.97 1.00 held", "Zn -3.23 2.58 1.82 held", "O -6.46 -0.66 1.96 held", "Zn -6.45 5.18 3.88 held", "O -6.45 1.94 3.77 held", "Zn -4.84 2.56 4.68 held", "O -8.06 -0.67 4.76 held", "Zn -8.06 -0.04 6.65", "O -4.82 1.95 6.59", "Zn -6.45 2.57 7.54", "O -6.46 4.56 7.62", "Zn -6.55 -0.05 9.48", "O -6.45 1.92 9.40", "Zn -4.90 2.60 10.50", "O -8.06 -0.70 10.46", "Zn -4.84 0.16 1.34 held", "O -4.84 -3.22 1.00 held", "Zn -3.23 -2.62 1.82 held", "O -3.23 -0.66 1.96 held", "Zn -6.45 -0.02 3.88 held", "O -3.22 1.94 3.77 held", "Zn -4.84 -2.64 4.68 held", "O -4.84 -0.67 4.76 held", "Zn -4.84 -0.03 6.64", "O -4.85 -3.24 6.61", "Zn -3.23 2.55 7.62", "O -6.44 -0.67 7.59", "Zn -3.22 -0.01 9.43", "O -3.22 1.95 9.55", "Zn -4.84 -2.72 10.53", "O -4.83 -0.68 10.40", "Zn -1.62 0.16 1.34 held", "O -8.07 1.97 1.00 held", "Zn -6.45 2.58 1.82 held", "O -6.46 4.54 1.96 held", "Zn -3.23 -0.02 3.88 held", "O -3.22 -3.26 3.77 held", "Zn -8.06 2.56 4.68 held", "O -1.61 -0.67 4.76 held", "Zn -1.61 -0.03 6.64", "O -8.07 1.95 6.59", "Zn -3.22 -2.67 7.59", "O -3.23 -0.67 7.60", "Zn -6.37 5.14 9.53", "O -3.21 -3.25 9.51", "Zn -1.57 -2.71 10.45", "O -1.63 -0.69 10.42", "O -5.28 1.46 12.11", "C -6.45 1.28 12.62", "O -7.51 1.89 12.26", "C -6.58 0.27 13.71", "C -5.51 0.02 14.58", "C -5.66 -0.90 15.61", "C -6.86 -1.61 15.75", "C -7.91 -1.39 14.85", "C -7.78 -0.44 13.84", "H -4.57 0.56 14.44", "H -4.84 -1.09 16.31", "H -6.97 -2.35 16.54", "H -8.84 -1.96 14.94", "H -8.58 -0.27 13.13", "O -4.38 -2.84 12.41", "C -4.58 -3.88 13.16", "O -5.14 -4.95 12.79", "C -4.06 -3.78 14.56", "C -4.59 -4.62 15.55", "C -4.07 -4.59 16.84", "C -2.99 -3.75 17.14", "C -2.46 -2.92 16.15", "C -3.00 -2.91 14.87", "H -5.40 -5.30 15.28", "H -4.49 -5.23 17.62", "H -2.56 -3.75 18.14", "H -1.60 -2.28 16.38", "H -2.60 -2.27 14.08", "H -4.83 -0.25 11.29", "H -1.72 -0.32 11.38"]}, "run_times": ["rev-vdW-DF2 relaxation of a molecule in VASP, with the learned potential PET-MAD-S choosing the steps (15 atoms): 346 s on 32 vCPUs (AMD EPYC).", "single points of a molecule in VASP, in rev-vdW-DF2, optB88-vdW, BEEF-vdW (15 atoms): 244 s on 32 vCPUs (AMD EPYC).", "single points of a molecule in VASP, in r²SCAN+rVV10 (15 atoms): 182 s on 32 vCPUs (AMD EPYC).", "search over packings with the learned potential PET-MAD-S and D3, 12 runs (70 to 110 atoms): 571 to 1,487 s each on 32 vCPUs (AMD EPYC, Intel Xeon).", "rev-vdW-DF2 relaxation in VASP, with the learned potential PET-MAD-S choosing the steps, 9 runs (78 to 110 atoms): 434 to 2,547 s each on 32 vCPUs (AMD EPYC).", "rev-vdW-DF2 relaxation in VASP, with the learned potential PET-MAD-S choosing the steps, 9 runs (32 to 48 atoms): 357 to 1,682 s each on 16 vCPUs (AMD EPYC, Intel Xeon).", "single points in VASP, in rev-vdW-DF2, optB88-vdW, BEEF-vdW, 3 runs (78 to 110 atoms): 628 to 2,739 s each on 32 vCPUs (AMD EPYC).", "single points in VASP, in r²SCAN+rVV10, 6 runs (32 to 110 atoms): 478 to 1,946 s each on 32 vCPUs (AMD EPYC, Intel Xeon).", "single points in VASP, in rev-vdW-DF2, with spin, 2 runs (78 to 110 atoms): 520 to 1,047 s each on 32 vCPUs (AMD EPYC).", "single points in VASP, in rev-vdW-DF2, optB88-vdW, BEEF-vdW, 3 runs (32 to 48 atoms): 689 to 1,126 s each on 16 vCPUs (AMD EPYC).", "search over packings with the learned potential PET-MAD-S and D3, 6 runs (43 to 47 atoms): 172 to 279 s each on 16 vCPUs (AMD EPYC, Intel Xeon).", "single points in VASP, in rev-vdW-DF2, with spin (47 atoms): 353 s on 16 vCPUs (Intel Xeon)."]}